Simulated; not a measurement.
{"property": "ideal tensile strength", "host": "Ni3Si", "host_structure": "L1₂", "load": "tension along [1 1 1]", "series": ["Ideal strengths of L1₂ Ni3Si", "The ideal strength of L1₂ crystals in tension along [1 1 1]"], "definition": "The crystal is stretched along [1 1 1], which is z, with its atoms and the other five stresses relaxed. The x axis is along [1 -1 0]. The ideal strength is the first peak of the true stress against the engineering strain, along a path that keeps the cell's periodicity and the symmetry that the load leaves. It is an upper bound for a crystal with no defects, and real ones usually fail far below it.", "method": "r²SCAN, PBEsol and RPBE each relaxed the crystal and followed its own path, in VASP 6.6.1 (a patched build), in a cell of 4 atoms with 3,456 k-points and Methfessel–Paxton smearing of 0.2 eV. All values are from plane waves to 600 eV and the PAW datasets Ni_sv_GW and Si. Stresses were corrected for the basis's Pulay stress. An optimiser of ours relaxed whatever the load's symmetry leaves free, until what was left should change the stress by about 1% or 0.02 GPa, though a point, even the peak, can be some 6% high where the crystal is about to give way. The highest point was then nudged, within that symmetry, and relaxed again more tightly. A fall of under 2% or 0.12 GPa isn't counted as a peak. The peak is the highest calculated point, so its strain can be off by half a step, and its stress can be about 2% low. The runs had no spin, and at the highest stress a start from parallel moments found no lower state. r²SCAN's path was tested near its highest stress, and further back if it was unstable there. The test took the phonons by finite displacements (Phonopy), at the 8 wavevectors of a supercell of 32 atoms with 250 k-points, and long waves in every direction from the elastic constants under that stress. It misses instabilities at other wavevectors, and any that has healed by that strain. Wavevectors are in the conventional cell's reciprocal vectors. A long wave's stiffness isn't given where a phonon at Γ is imaginary. There is no spin–orbit coupling, zero-point motion or temperature.", "known_errors": "On the cases calculated so far, the main method missed its check against published measurements, most of them taken from abstracts or at second hand: the limit in tension should be at least the strength of the best whiskers, nanowires and sheets, and was 2.4 times that at the median of 31 axes. But it was over 10% below in 5, mostly fcc metals along [1 1 0], whose measurements are themselves doubtful. Over all, the order was right in 84% of the pairs whose measurements differ by over 30%. In a sample of cases, a finer k-mesh with less smearing moved most peaks by under 1%, but several metals' by up to 7%. Where a curve pauses, the mesh can also decide whether that pause counts as the first peak, and so change the value severalfold. Single points in a second code, our DFT code, on the same structures gave most peak stresses within 2%, and all over 1 GPa within 6%. A metal's first slope is less certain than its peak. ", "peak_stress_GPa": {"r2SCAN": 34.4, "PBEsol": 35.6, "RPBE": 28.5}, "agreement": "The methods span 7.1 GPa, or 22% of their mean size.", "strain_at_the_peak_percent": {"r2SCAN": 20.0, "PBEsol": 22.5, "RPBE": 22.5}, "how_the_path_ends": {"r2SCAN, PBEsol and RPBE": "The stress passes through a smooth peak."}, "earlier_instability": "In r²SCAN the path becomes unstable at about 7.8% strain and 22.3 GPa, which is 65% of its highest stress, by a soft phonon at q = (0.5, 0.5, 0.5). Beyond that the crystal would leave this path. It may fail there, or turn into a less symmetric form that carries more, which wasn't followed.", "peak_stress_over_modulus_under_this_load_r2SCAN": 0.091, "unstrained_crystal": {"space_group": "Pm-3m (221)", "conventional_cell_to_which_the_indices_refer": {"r2SCAN": {"a_ang": 3.463}, "PBEsol": {"a_ang": 3.463}, "RPBE": {"a_ang": 3.533}}, "modulus_under_this_load_from_the_elastic_constants_r2SCAN_GPa": 376, "the_same_from_a_parabola_through_the_path's_first_three_points_r2SCAN_GPa": 376, "structure_r2SCAN": {"cell_ang": [[2.448, 1.414, 1.999], [-2.448, 1.414, 1.999], [0.0, -2.827, 1.999]], "atoms_ang": ["Ni -1.224 -0.707 1.999", "Ni 1.224 -0.707 1.999", "Ni 0.000 1.414 1.999", "Si 0.000 0.000 0.000"]}}, "path_r2SCAN": {"columns": ["strain_percent", "stress_GPa", "energy_meV_per_atom", "volume_change_percent", "strain_along_x_percent", "strain_along_y_percent", "the_Ni–Si_bond_that_stretches_most_ang"], "rows": ["0.0 | 0.02 | 0.0 | 0.0 | 0.0 | 0.0 | 2.448", "1.0 | 3.66 | 1.3 | 0.5 | -0.2 | -0.2 | 2.463", "2.5 | 8.67 | 7.3 | 1.3 | -0.6 | -0.6 | 2.485", "5.0 | 16.0 | 27.1 | 2.9 | -1.0 | -1.0 | 2.523", "7.5 | 21.8 | 57.0 | 4.4 | -1.4 | -1.4 | 2.561", "10.0 | 26.4 | 95.0 | 6.1 | -1.8 | -1.8 | 2.601", "12.5 | 29.9 | 138.9 | 7.8 | -2.1 | -2.1 | 2.64", "15.0 | 32.3 | 187.1 | 9.6 | -2.4 | -2.4 | 2.681", "17.5 | 33.7 | 237.9 | 11.3 | -2.7 | -2.7 | 2.722", "20.0 | 34.4 | 289.7 | 13.2 | -2.9 | -2.9 | 2.764", "22.5 | 34.3 | 342.0 | 15.0 | -3.1 | -3.1 | 2.806", "25.0 | 33.8 | 393.7 | 16.9 | -3.3 | -3.3 | 2.848", "27.5 | 33.1 | 444.3 | 18.9 | -3.4 | -3.4 | 2.891"]}, "tests_of_stability_r2SCAN": {"columns": ["strain_percent", "lowest_phonon", "stiffness_of_the_softest_long_wave_GPa"], "rows": ["5.0 | 1.23 THz at q = (0.5, 0.5, 0.5) | 60.8", "7.5 | 0.39 THz at q = (0.5, 0.5, 0.5) | 46.6", "10.0 | 1.12i THz at q = (0.5, 0.5, 0.5) | 34.1", "17.5 | 4.44i THz at Γ | –"]}, "path_PBEsol_strain_percent_and_stress_GPa": "0.0 0.04; 1.0 3.54; 2.5 8.48; 5.0 15.6; 7.5 21.6; 10.0 26.3; 12.5 30.0; 15.0 32.6; 17.5 34.3; 20.0 35.3; 22.5 35.6; 25.0 35.5; 27.5 35.1; 30.0 34.5", "path_RPBE_strain_percent_and_stress_GPa": "0.0 0.0; 1.0 2.95; 2.5 7.04; 5.0 13.0; 7.5 17.8; 10.0 21.6; 12.5 24.5; 15.0 26.5; 17.5 27.7; 20.0 28.3; 22.5 28.5; 25.0 28.3; 27.5 27.9; 30.0 27.3", "at_the_highest_stress_r2SCAN": {"space_group": "R-3m (166)", "stresses_xx_yy_zz_yz_xz_xy_GPa_tension_positive": [0.01, 0.01, 34.4, 0.0, 0.0, 0.0], "bonds_in_the_cell_with_their_lengths_unstrained_and_here_ang": ["6 Ni–Ni: 2.45 to 2.76", "6 Ni–Si: 2.45 to 2.76", "6 Ni–Ni: 2.45 to 2.38", "6 Ni–Si: 2.45 to 2.38"], "structure": {"cell_ang": [[2.378, 1.373, 2.399], [-2.378, 1.373, 2.399], [0.0, -2.746, 2.399]], "atoms_ang": ["Ni -1.189 -0.686 2.399", "Ni 1.189 -0.686 2.399", "Ni 0.000 1.373 2.399", "Si 0.000 0.000 0.000"]}}, "run_times": ["r²SCAN relaxation of the crystal, in VASP (4 atoms): 298 s on 16 vCPUs (AMD EPYC).", "r²SCAN relaxations along the path, in VASP, 2 runs (4 atoms): 723 to 1,356 s each on 16 vCPUs (AMD EPYC).", "r²SCAN single point at the peak, and a trial of moments, in VASP (4 atoms): 439 s on 16 vCPUs (AMD EPYC).", "r²SCAN phonons and stiffness of the unstrained crystal, in VASP (32 atoms): 4,963 s on 32 vCPUs (AMD EPYC).", "r²SCAN phonons and stiffness of the strained crystal, in VASP, 4 runs (32 atoms): 9,687 to 11,735 s each on 32 vCPUs (AMD EPYC, Intel Xeon).", "PBEsol relaxation of the crystal, in VASP (4 atoms): 33 s on 16 vCPUs (AMD EPYC).", "PBEsol relaxations along the path, in VASP (4 atoms): 563 s on 16 vCPUs (AMD EPYC).", "RPBE relaxation of the crystal, in VASP (4 atoms): 37 s on 16 vCPUs (AMD EPYC).", "RPBE relaxations along the path, in VASP (4 atoms): 702 s on 16 vCPUs (AMD EPYC)."]}